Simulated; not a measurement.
{"material": "P-3m1 Ta₂C(0001) on P6₃/mmc InSe(0001)", "family": "metals on semiconductors and insulators", "design": {"substrate": "InSe", "film": "Ta2C", "fit": 1}, "method": "One abrupt interface between two stoichiometric slabs in vacuum, at 0 K, with the film strained to the substrate. Indices are on the axes of each space group's standard setting. Each crystal was relaxed beforehand in r²SCAN+rVV10 in VASP. The learned potential PET-MAD ranked its faces and endings, and with D3 chose the arrangement, and but for magnetic metals and some other magnets set the film's thinning and inner displacements and each slab's far face, which DFT holds as they are. r²SCAN+rVV10 in our DFT code (PAW, 480 eV, dipole correction) relaxed up to 6 Å on each side of the interface, and the same atoms of each slab alone, for up to three pairs of endings. The values are those of the pair with the highest work of separation less the cost of its two cuts, which is the potential's less what the bare slabs gain in DFT. Band edges are those of the unstrained bulk crystals in HSE06, plus any spin–orbit shift from r²SCAN in VASP, lined up by the atoms' potentials in each slab's middle, and followed to the interface along any field there.", "check_against_measurements": {"summary": "The barriers were compared with published measurements on 249 pairs, whatever face was measured and with a pair's two barriers related by its measured gap, and were 0.45 eV off for electrons and 0.53 for holes (root mean square), with the largest misses on wide gaps. Their differences between two substrates under one metal beat predicting none, though for electrons only narrowly without the gaps of over 5 eV, but those between two metals on one substrate didn't: they were 0.44 eV off against 0.38, though 70% of those measured at 0.2 eV or more had the right sign. The works were compared with those of 62 pairs, mostly from liquid drops on ceramics or glass and then raised by 28% (the median by which the solid metals' calculated surface energies exceed their liquids' measured surface tensions), and were 0.76 J/m² too high on average, most of all on nitrides, SiC and diamond, and their differences were worse than predicting none (1.04 against 0.54 J/m²). The dipole is unchecked. Where two metals' barriers were calculated to differ by 0.65 eV or more, the measured difference was typically a third of that, so a ranking of metals is the calculation's, and may not hold in real contacts. The 25 electron barriers that were calculated at 0.6 eV or less, with 1.5 eV or more for holes, were 0.5 eV too low on average. About a fifth of the library was added after this comparison: most of its magnets, ordered alloys and semimetals, every crystal of over 24 atoms, and those with Pr, Nd or a noble gas. Eleven electron barriers with those metals, seven of them Cr's, were then 0.77 eV off, or 0.43 without Cr on BN, which was 2.2 eV too low. Three more were stopped unfinished.", "properties": {"electron barrier": {"bar": "missed, with an error in a change of substrate of 0.63 eV, against a bar of 0.40 and 1.31 for predicting no change", "least_change_taken_as_resolved": "0.65 eV"}, "hole barrier": {"bar": "missed, with an error in a change of substrate of 0.80 eV, against a bar of 0.40 and 1.71 for predicting no change", "least_change_taken_as_resolved": "0.8 eV"}}, "failed": {"a barrier's change between two metals on one substrate": "an error of 0.44 eV, against a bar of 0.40 and 0.38 for predicting no change", "work of separation": "an error in a change of 1.04 J/m², against a bar of 0.45 and 0.54 for predicting no change"}}, "known_limit": "Against measurements of liquid metals on crystals with a gap, this method's works of separation did worse than predicting no change. They are those of ideal, clean faces, and can be many times the measured ones, above all on diamond, SiC and nitrides.", "warnings": ["Nothing tests how far the two crystals would react in time, or whether this interface could be grown. Other faces, endings or oxygen contents can give very different values."], "caution": "Some of these results are doubtful; see the notes after them.", "substrate": {"formula": "InSe", "space_group": "P6_3/mmc", "lattice_lengths_A": [4.026, 4.026, 16.911], "face": "(0001)", "cells_in_the_ending": 1, "outer_planes_before_relaxing": "Se, In at 1.3 Å", "on_the_relaxed_bare_face": "each element's outermost atom lies at a depth of 0.0 Å for Se and 1.3 Å for In", "hse06_gap_eV": 1.12, "r2scan_rvv10_gap_without_spin_orbit_coupling_eV": 0.81, "spin_orbit_coupling_included": true, "bare_ionisation_energy_eV": 5.69, "bare_electron_affinity_eV": 4.57}, "film": {"formula": "Ta2C", "space_group": "P-3m1", "lattice_lengths_A": [3.103, 3.103, 4.935], "face": "(0001)", "cells_in_the_ending": 1, "outer_planes_before_relaxing": "Ta, C at 1.3 Å, Ta at 2.5 Å", "on_the_relaxed_bare_face": "each element's outermost atom lies at a depth of 0.0 Å for Ta and 1.2 Å for C", "note": "The lattice lengths are the unstrained crystal's, and the bare levels the strained film's.", "bare_work_function_eV": 5.06}, "fit": "7 cells of Ta₂C(0001) on 4 of InSe(0001), with [41-50] along [11-20], in 56.1 Å² and 111 atoms; the film is strained by −1.9% and −1.9% in the plane and +1.4% along its normal", "values": {"electron_barrier_eV": 0.55, "hole_barrier_eV": 0.57, "work_of_separation_J_per_m2": 1.91, "shortest_distance_across_A": 2.53, "interface_dipole_eV": -0.06}, "standard_errors": {}, "definitions": {"electron_barrier_eV": "The substrate's conduction edge less the Fermi level.", "hole_barrier_eV": "The Fermi level less the substrate's valence edge.", "work_of_separation_J_per_m2": "The energy to part the interface into two relaxed slabs, with the film still strained.", "shortest_distance_across_A": "The shortest distance between an atom of the substrate and one of the film.", "interface_dipole_eV": "How far joining raises the film's levels against the substrate's, from where a common vacuum level puts them."}, "search": ["the learned potential PET-MAD, with D3's dispersion, relaxed 32 placings, and has a work of separation of 2.22 J/m² for this one", "InSe ends, before relaxing and in one cell of its face, in Se, In at 1.3 Å", "Ta₂C ends, before relaxing and in one cell of its face, in Ta, C at 1.3 Å, Ta at 2.5 Å"], "other_endings": [], "bonding": "shortest distance across 2.53 Å (Ta–Se, the film's atom first); contacts within 1.17 times their covalent radii and 0.7 Å of both atoms' shortest: Ta–Se 21.4 per nm² at 2.53–2.85 Å", "structure": {"cell_A": [[8.051, 0.0, 0.0], [-4.026, 6.973, 0.0], [0.0, 0.0, 50.4]], "symbols": "Se In In Se Se In In Se Se In In Se Se In In Se Se In In Se Se In In Se Se In In Se Se In In Se Se In In Se Se In In Se Se In In Se Se In In Se Ta C Ta Ta C Ta Ta C Ta Ta C Ta Ta C Ta Ta C Ta Ta C Ta Ta C Ta Ta C Ta Ta C Ta Ta C Ta Ta C Ta Ta C Ta Ta C Ta Ta C Ta Ta C Ta Ta C Ta Ta C Ta Ta C Ta Ta C Ta Ta C Ta", "substrate_atoms": 48, "positions_from_the_learned_potential_A": [[0.01, 2.33, 6.6], [2.02, 1.17, 7.87], [2.01, 1.16, 10.66], [0.0, 2.32, 11.93], [2.01, 1.16, 15.06], [0.0, 2.32, 16.33], [0.0, 2.32, 19.12], [2.01, 1.16, 20.39], [0.0, 2.32, 23.52], [2.01, 1.18, 24.85], [-3.74, 6.82, 27.09], [2.16, 6.4, 29.25], [-2.01, 5.82, 6.6], [0.01, 4.66, 7.87], [0.0, 4.65, 10.66], [-2.01, 5.81, 11.93], [0.0, 4.65, 15.06], [-2.01, 5.81, 16.33], [-2.01, 5.81, 19.12], [0.0, 4.65, 20.39], [-2.01, 5.81, 23.52], [-0.01, 4.68, 24.81], [-0.48, 2.82, 27.08], [5.75, 3.7, 29.28], [4.03, 2.33, 6.6], [6.04, 1.17, 7.87], [6.04, 1.16, 10.66], [4.03, 2.32, 11.93], [6.04, 1.16, 15.06], [4.03, 2.32, 16.33], [4.03, 2.32, 19.12], [6.04, 1.16, 20.39], [4.03, 2.32, 23.52], [6.03, 1.18, 24.82], [0.26, 6.81, 27.05], [-1.61, 6.93, 29.29], [2.02, 5.82, 6.6], [4.03, 4.66, 7.87], [4.03, 4.65, 10.66], [2.01, 5.81, 11.93], [4.03, 4.65, 15.06], [2.01, 5.81, 16.33], [2.01, 5.81, 19.12], [4.03, 4.65, 20.39], [2.01, 5.81, 23.52], [4.03, 4.68, 24.82], [3.64, 2.81, 27.13], [1.43, 3.2, 29.28], [0.21, 1.92, 43.8], [1.36, 3.25, 42.51], [1.94, 1.59, 41.23], [0.21, 1.92, 38.8], [1.36, 3.24, 37.52], [1.94, 1.58, 36.24], [0.21, 1.93, 33.8], [1.36, 3.26, 32.54], [1.93, 1.58, 31.25], [5.39, 0.92, 43.8], [6.54, 2.25, 42.51], [7.11, 0.59, 41.23], [5.39, 0.92, 38.8], [6.54, 2.25, 37.52], [7.11, 0.59, 36.24], [5.38, 0.91, 33.83], [6.52, 2.26, 32.55], [7.11, 0.58, 31.33], [3.66, 5.9, 43.8], [0.78, 0.26, 42.51], [-2.67, 5.57, 41.23], [3.66, 5.9, 38.8], [0.79, 0.26, 37.52], [-2.66, 5.57, 36.24], [3.67, 5.88, 33.81], [0.79, 0.25, 32.54], [-2.64, 5.54, 31.25], [-1.52, 6.9, 43.8], [3.66, 1.25, 42.51], [0.21, 6.57, 41.23], [-1.51, 6.9, 38.8], [3.66, 1.25, 37.52], [0.21, 6.56, 36.24], [-1.53, 6.88, 33.81], [3.65, 1.22, 32.55], [0.22, 6.59, 31.24], [0.79, 4.91, 43.8], [1.94, 6.24, 42.51], [2.51, 4.57, 41.23], [0.79, 4.9, 38.8], [1.94, 6.23, 37.52], [2.51, 4.57, 36.24], [0.78, 4.91, 33.77], [1.95, 6.24, 32.55], [2.48, 4.59, 31.23], [3.09, 2.91, 43.8], [4.24, 4.24, 42.51], [4.81, 2.58, 41.23], [3.09, 2.91, 38.8], [4.24, 4.24, 37.52], [4.81, 2.58, 36.24], [3.07, 2.9, 33.8], [4.22, 4.22, 32.53], [4.8, 2.58, 31.35], [-2.09, 3.91, 43.8], [-0.94, 5.24, 42.51], [-0.37, 3.58, 41.23], [-2.09, 3.91, 38.8], [-0.94, 5.24, 37.52], [-0.36, 3.58, 36.24], [-2.09, 3.91, 33.82], [-0.94, 5.23, 32.49], [-0.36, 3.54, 31.23]], "relaxed_positions_A": [[0.01, 2.33, 6.6], [2.02, 1.17, 7.87], [2.01, 1.16, 10.66], [0.0, 2.32, 11.93], [2.01, 1.16, 15.06], [0.0, 2.32, 16.33], [0.0, 2.32, 19.12], [2.01, 1.16, 20.39], [0.0, 2.32, 23.52], [2.02, 1.16, 24.86], [-3.68, 6.75, 27.11], [2.17, 6.49, 29.21], [-2.01, 5.82, 6.6], [0.01, 4.66, 7.87], [0.0, 4.65, 10.66], [-2.01, 5.81, 11.93], [0.0, 4.65, 15.06], [-2.01, 5.81, 16.33], [-2.01, 5.81, 19.12], [0.0, 4.65, 20.39], [-2.01, 5.81, 23.52], [-0.01, 4.67, 24.82], [-0.47, 2.76, 27.07], [5.77, 3.71, 29.28], [4.03, 2.33, 6.6], [6.04, 1.17, 7.87], [6.04, 1.16, 10.66], [4.03, 2.32, 11.93], [6.04, 1.16, 15.06], [4.03, 2.32, 16.33], [4.03, 2.32, 19.12], [6.04, 1.16, 20.39], [4.03, 2.32, 23.52], [6.03, 1.16, 24.81], [0.26, 6.79, 27.0], [-1.63, 6.97, 29.27], [2.02, 5.82, 6.6], [4.03, 4.66, 7.87], [4.03, 4.65, 10.66], [2.01, 5.81, 11.93], [4.03, 4.65, 15.06], [2.01, 5.81, 16.33], [2.01, 5.81, 19.12], [4.03, 4.65, 20.39], [2.01, 5.81, 23.52], [4.03, 4.68, 24.85], [3.66, 2.8, 27.22], [1.4, 3.24, 29.27], [0.18, 1.95, 43.8], [1.33, 3.28, 42.51], [1.91, 1.62, 41.23], [0.19, 1.95, 38.8], [1.33, 3.28, 37.52], [1.91, 1.61, 36.24], [0.19, 1.95, 33.79], [1.34, 3.29, 32.52], [1.92, 1.62, 31.25], [5.36, 0.95, 43.8], [6.51, 2.28, 42.51], [7.08, 0.62, 41.23], [5.36, 0.95, 38.8], [6.51, 2.28, 37.52], [7.08, 0.62, 36.24], [5.36, 0.95, 33.81], [6.5, 2.29, 32.55], [7.09, 0.63, 31.32], [3.63, 5.93, 43.8], [0.76, 0.29, 42.51], [-2.69, 5.6, 41.23], [3.64, 5.93, 38.8], [0.76, 0.29, 37.52], [-2.69, 5.6, 36.24], [3.64, 5.92, 33.78], [0.76, 0.28, 32.53], [-2.65, 5.59, 31.24], [-1.54, 6.93, 43.8], [3.63, 1.29, 42.51], [0.18, 6.6, 41.23], [-1.54, 6.93, 38.8], [3.63, 1.28, 37.52], [0.18, 6.59, 36.24], [-1.55, 6.92, 33.79], [3.63, 1.27, 32.55], [0.19, 6.63, 31.26], [0.76, 4.94, 43.8], [1.91, 6.27, 42.51], [2.48, 4.61, 41.23], [0.76, 4.94, 38.8], [1.91, 6.26, 37.52], [2.48, 4.6, 36.24], [0.76, 4.94, 33.77], [1.92, 6.27, 32.53], [2.49, 4.63, 31.19], [3.06, 2.94, 43.8], [4.21, 4.27, 42.51], [4.78, 2.61, 41.23], [3.06, 2.94, 38.8], [4.21, 4.27, 37.52], [4.78, 2.61, 36.24], [3.06, 2.94, 33.78], [4.21, 4.26, 32.52], [4.79, 2.61, 31.33], [-2.12, 3.94, 43.8], [-0.97, 5.27, 42.51], [-0.39, 3.61, 41.23], [-2.12, 3.94, 38.8], [-0.97, 5.27, 37.52], [-0.39, 3.61, 36.24], [-2.11, 3.95, 33.79], [-0.95, 5.27, 32.5], [-0.37, 3.58, 31.24]], "largest_force_eV_per_A": 0.033}, "notes_on_the_results": {"warnings": ["The joined cell has rearranged, moving an atom of Se in InSe by 3.4 Å, and another search could end elsewhere."]}, "run_times": ["structure search with the learned potential PET-MAD and D3 (111 atoms): 120 s on 16 vCPUs (Intel Xeon).", "r²SCAN+rVV10 potentials and edges of a bulk crystal in our DFT code (8 atoms): 8 s on 16 vCPUs (Intel Xeon).", "HSE06 band edges of a bulk crystal in our DFT code (8 atoms): 14 s on 16 vCPUs (Intel Xeon).", "r²SCAN+rVV10 relaxation of a slab in our DFT code, 3 runs (48 to 111 atoms): 23 to 196 s each on 16 vCPUs (AMD EPYC, Intel Xeon).", "r²SCAN+rVV10 single point of a slab in our DFT code (111 atoms): 361 s on 60 vCPUs (Intel Xeon).", "r²SCAN+rVV10 single point of a slab in our DFT code, 2 runs (48 to 63 atoms): 71 to 94 s each on 16 vCPUs (AMD EPYC, Intel Xeon)."]}